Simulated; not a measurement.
{"formula": "SrNi2S4", "space_group": "P2_1/m", "property": "Seebeck coefficient against doping and temperature", "of": {"carriers": "holes"}, "method": {"name": "Boltzmann equation at a constant relaxation time, on HSE06's bands with spin–orbit coupling, as our own script fitted them to its levels and r²SCAN's", "program": "The DFT code and BoltzTraP2 26.3.1", "known_error": "In our tests on 16 doped crystals with gaps under 1 eV in r²SCAN, it missed 66 measured coefficients by 20 μV/K in the median, and nine in ten by under 70."}, "notes": ["BoltzTraP2 interpolated the bands from 274 k-points that symmetry leaves distinct, and misses further points near the edges by about 1 meV.", "Each mass is that of one parabolic band with as many holes and the same conductivity or Seebeck coefficient.", "The values without an axis are for grains of all orientations side by side. In so low a symmetry the axes are the conductivity's principal ones, which are found anew at each doping and temperature.", "While one sign of carrier conducts, the coefficient depends on how the relaxation time changes with energy, and not on its length. The second set of values has scattering in proportion to the density of states, which in doped crystals missed measurements by more, nearly always falling short, and sometimes had the wrong sign.", "Doping only moves the Fermi level in the static crystal's bands, which is crude at 10²¹ per cm³. Phonon drag and polarons are left out, and whether the crystal can be so doped or so heated isn't calculated."], "caution": "Some of these results are doubtful; see the notes after them.", "values": {"seebeck_coefficient_microvolt_per_K": null}, "structure": {"cell": {"a": 6.291, "b": 6.437, "c": 6.968, "beta": 107.98}, "sites": [["Sr", "2e", 0.2984, 0.25, 0.5007], ["Ni", "2a", 0, 0, 0], ["Ni", "2e", 0.5159, 0.25, 0.0066], ["S", "2e", 0.0369, 0.25, 0.7966], ["S", "2e", 0.8018, 0.25, 0.5048], ["S", "4f", 0.3636, 0.0065, 0.1384]], "relaxed_in": "r²SCAN", "starting_structure": "a guess, made by putting other elements into a known structure and scaling its cell"}, "ground_state": {"method": "r²SCAN", "program": "dft", "energy_above_hull_meV_per_atom": 86, "magnetic_order": "none"}, "notes_on_the_results": {"notes": ["The fit to HSE06's levels misses by more than our check allows. So the figures are only a guide, and aren't counted as this crystal's values.", "The bands are r²SCAN's, corrected by a fit to HSE06's own levels at 63 k-points. Near the edges the fit misses a point that is left out of it by about 36 meV, on average.", "The bands have a gap of 1.86 eV, against a gap of 0.69 eV in r²SCAN with spin–orbit coupling.", "Within 0.3 eV of their top, the valence bands have maxima at the zone-boundary point k = (0.5, 0, 0) (one valley), at the zone-boundary point k = (0.5, 0, 0) (one valley, 0.03 eV lower) and at a point near k = (0, 0.35, 0.5) (2 valleys, 0.13 eV lower). Here k is in the reciprocal axes of the conventional cell. Near the valence band's top the fit misses one of HSE06's own levels by 98 meV, so a valley there may be only the fit's, and the holes' masses and coefficients may be well off. Valleys with a barrier of under 15 meV between them count as one.", "The highest power factor is sought among the dopings of 10¹⁷ to 10²¹ per cm³ that give the coefficient the carriers' own sign, and leave the Fermi level within 0.5 eV of the gap. At 900 K it is still rising at one of those limits.", "The remaining notes are on the crystal's structure and ground state.", "At its size, the gap in r²SCAN is typically 20 to 40% too narrow, by our tests, and can be under half the real one."]}, "run_times": {"this_property": ["r²SCAN+SOC single point with band energies, 7 runs (14 atoms, 72 k-points): from 23 s (bands at 9 k-points) to 55 s (bands at 68 k-points) on 16 vCPUs, summing to 4.4 min.", "Gaussian-process model of a hybrid's correction to the bands, 5 runs: 1 to 3 s each on 4 vCPUs (AMD EPYC), summing to 10 s.", "HSE06+SOC single point with band energies, 5 runs (14 atoms, 20 k-points, light settings): from 2.2 min (bands at 12 k-points) to 2.6 min (bands at 9 k-points) on 16 vCPUs (Intel Xeon), summing to 12 min.", "BoltzTraP2, band interpolation and Boltzmann transport (14 atoms, 14 bands, 274 irreducible k-points): 4 s on 4 vCPUs (AMD EPYC).", "BoltzTraP2, band interpolation and search for valleys (14 atoms, 14 bands, 274 irreducible k-points): 3 s on 4 vCPUs (AMD EPYC).", "Together these used 4.4 vCPU-hours."]}}